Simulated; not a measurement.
{"formula": "Y2NiRh3", "space_group": "R-3m", "property": "Bader charges", "method": {"name": "r²SCAN, with Bader's analysis of the density", "program": "our DFT code", "known_error": "In our tests on over 100 crystals, our DFT code's and VASP's mean charges of an element differed by 0.01 e in the median, and by about 0.3 e at most, in perchlorates, where our DFT code's match a calculation with all the electrons."}, "notes": ["A Bader charge is not an oxidation state: in a salt it's usually smaller, and in an alloy it also counts how the atoms share the space.", "Our own script averages the atoms' charges, and gives any maximum of the density on a bond between two like atoms of a non-metal or metalloid to those atoms.", "Electrons between the atoms, as in an electride, count as an atom's unless the density has a maximum there."], "values": {"mean_charges_e": {"Y": 1.62, "Ni": -0.36, "Rh": -0.96}, "mean_basin_volumes_Å3": {"Y": 14.5, "Ni": 14.2, "Rh": 19.4}}, "structure": {"cell": {"a": 5.347, "c": 12.296}, "sites": [["Y", "6c", 0, 0, 0.3725], ["Ni", "3a", 0, 0, 0], ["Rh", "9d", 0.5, 0, 0.5]], "relaxed_in": "r²SCAN", "starting_structure": "a guess, made by putting other elements into another crystal's structure, and relaxing or resizing it with learned potentials"}, "ground_state": {"method": "r²SCAN", "program": "our DFT code", "energy_above_hull_meV_per_atom": 3, "magnetic_order": "none"}, "run_times": {"this_property": ["Our DFT code, r²SCAN single point with Bader charges (6 atoms, 1,024 k-points): 19 s on 4 vCPUs (AMD EPYC)."]}}